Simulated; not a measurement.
{"material": "Fddd TiSi₂(001) on Fm-3m HfO₂(111)", "family": "metals on semiconductors and insulators", "design": {"substrate": "HfO2 Fm-3m", "film": "TiSi2", "fit": 1}, "method": "One abrupt interface between two stoichiometric slabs in vacuum, at 0 K, with the film strained to the substrate. Indices are on the axes of each space group's standard setting. Each crystal was relaxed beforehand in r²SCAN+rVV10 in VASP. The learned potential PET-MAD ranked its faces and endings, and with D3 chose the arrangement, and but for magnetic metals and some other magnets set the film's thinning and inner displacements and each slab's far face, which DFT holds as they are. r²SCAN+rVV10 in our DFT code (PAW, 480 eV, dipole correction) relaxed up to 6 Å on each side of the interface, and the same atoms of each slab alone, for up to three pairs of endings. The values are those of the pair with the highest work of separation less the cost of its two cuts, which is the potential's less what the bare slabs gain in DFT. Band edges are those of the unstrained bulk crystals in HSE06, plus any spin–orbit shift from r²SCAN in VASP, lined up by the atoms' potentials in each slab's middle, and followed to the interface along any field there.", "check_against_measurements": {"summary": "The barriers were compared with published measurements on 249 pairs, whatever face was measured and with a pair's two barriers related by its measured gap, and were 0.45 eV off for electrons and 0.53 for holes (root mean square), with the largest misses on wide gaps. Their differences between two substrates under one metal beat predicting none, though for electrons only narrowly without the gaps of over 5 eV, but those between two metals on one substrate didn't: they were 0.44 eV off against 0.38, though 70% of those measured at 0.2 eV or more had the right sign. The works were compared with those of 62 pairs, mostly from liquid drops on ceramics or glass and then raised by 28% (the median by which the solid metals' calculated surface energies exceed their liquids' measured surface tensions), and were 0.76 J/m² too high on average, most of all on nitrides, SiC and diamond, and their differences were worse than predicting none (1.04 against 0.54 J/m²). The dipole is unchecked. Where two metals' barriers were calculated to differ by 0.65 eV or more, the measured difference was typically a third of that, so a ranking of metals is the calculation's, and may not hold in real contacts. The 25 electron barriers that were calculated at 0.6 eV or less, with 1.5 eV or more for holes, were 0.5 eV too low on average. About a fifth of the library was added after this comparison: most of its magnets, ordered alloys and semimetals, every crystal of over 24 atoms, and those with Pr, Nd or a noble gas. Eleven electron barriers with those metals, seven of them Cr's, were then 0.77 eV off, or 0.43 without Cr on BN, which was 2.2 eV too low. Three more were stopped unfinished.", "properties": {"electron barrier": {"bar": "missed, with an error in a change of substrate of 0.63 eV, against a bar of 0.40 and 1.31 for predicting no change", "least_change_taken_as_resolved": "0.65 eV"}, "hole barrier": {"bar": "missed, with an error in a change of substrate of 0.80 eV, against a bar of 0.40 and 1.71 for predicting no change", "least_change_taken_as_resolved": "0.8 eV"}}, "failed": {"a barrier's change between two metals on one substrate": "an error of 0.44 eV, against a bar of 0.40 and 0.38 for predicting no change", "work of separation": "an error in a change of 1.04 J/m², against a bar of 0.45 and 0.54 for predicting no change"}}, "known_limit": "Against measurements of liquid metals on crystals with a gap, this method's works of separation did worse than predicting no change. They are those of ideal, clean faces, and can be many times the measured ones, above all on diamond, SiC and nitrides. Our DFT code often warns that a k-mesh, which is shifted off Γ, lacks the crystal's symmetry. For 107 bulk crystals with that warning, the HSE06 gaps were within 0.1 eV of VASP's. Its effect on the slabs is untested.", "warnings": ["Nothing tests how far the two crystals would react in time, or whether this interface could be grown. Other faces, endings or oxygen contents can give very different values."], "substrate": {"formula": "HfO2", "space_group": "Fm-3m", "lattice_lengths_A": [5.038, 5.038, 5.038], "face": "(111)", "cells_in_the_ending": 1, "outer_planes_before_relaxing": "O, Hf at 0.7 Å, O at 1.5 Å, O at 2.9 Å", "on_the_relaxed_bare_face": "each element's outermost atom lies at a depth of 0.0 Å for O and 0.8 Å for Hf", "hse06_gap_eV": 5.43, "r2scan_rvv10_gap_without_spin_orbit_coupling_eV": 4.29, "spin_orbit_coupling_included": true, "bare_ionisation_energy_eV": 7.87, "bare_electron_affinity_eV": 2.43}, "film": {"formula": "TiSi2", "space_group": "Fddd", "lattice_lengths_A": [4.777, 8.226, 8.508], "face": "(001)", "cells_in_the_ending": 1, "outer_planes_before_relaxing": "TiSi₂, TiSi₂ at 2.1 Å", "on_the_relaxed_bare_face": "each element's outermost atom lies at a depth of 0.0 Å for Ti and 0.0 Å for Si", "note": "The lattice lengths are the unstrained crystal's, and the bare levels the strained film's.", "bare_work_function_eV": 3.71}, "fit": "4 cells of TiSi₂(001) on 7 of HfO₂(111), with [1-10] along [2-31], in 76.9 Å² and 219 atoms; the film is strained by −0.8% and −1.4% in the plane and +0.7% along its normal", "values": {"electron_barrier_eV": 1.54, "hole_barrier_eV": 3.89, "work_of_separation_J_per_m2": 1.29, "shortest_distance_across_A": 1.7, "interface_dipole_eV": -0.27}, "standard_errors": {}, "definitions": {"electron_barrier_eV": "The substrate's conduction edge less the Fermi level.", "hole_barrier_eV": "The Fermi level less the substrate's valence edge.", "work_of_separation_J_per_m2": "The energy to part the interface into two relaxed slabs, with the film still strained.", "shortest_distance_across_A": "The shortest distance between an atom of the substrate and one of the film.", "interface_dipole_eV": "How far joining raises the film's levels against the substrate's, from where a common vacuum level puts them."}, "search": ["the learned potential PET-MAD, with D3's dispersion, relaxed 32 placings, and has a work of separation of 1.55 J/m² for this one", "HfO₂ ends, before relaxing and in one cell of its face, in O, Hf at 0.7 Å, O at 1.5 Å, O at 2.9 Å", "TiSi₂ ends, before relaxing and in one cell of its face, in TiSi₂, TiSi₂ at 2.1 Å"], "other_endings": [], "bonding": "shortest distance across 1.70 Å (Si–O, the film's atom first); contacts within 1.17 times their covalent radii and 0.7 Å of both atoms' shortest: Si–O 2.6 per nm² at 1.70–1.75 Å, Ti–O 3.9 per nm² at 2.00–2.04 Å, Si–Hf 7.8 per nm² at 2.69–3.34 Å, Ti–Hf 3.9 per nm² at 3.60–3.85 Å", "structure": {"cell_A": [[-1.781, 9.255, 0.0], [-7.125, -6.17, 0.0], [0.0, 0.0, 46.08]], "symbols": "O Hf O O Hf O O Hf O O Hf O O Hf O O Hf O O Hf O O Hf O O Hf O O Hf O O Hf O O Hf O O Hf O O Hf O O Hf O O Hf O O Hf O O Hf O O Hf O O Hf O O Hf O O Hf O O Hf O O Hf O O Hf O O Hf O O Hf O O Hf O O Hf O O Hf O O Hf O O Hf O O Hf O O Hf O O Hf O O Hf O O Hf O O Hf O O Hf O O Hf O O Hf O O Hf O O Hf O O Hf O O Hf O O Hf O O Hf O O Hf O O Hf O Ti Si Si Ti Si Si Ti Si Si Ti Si Si Ti Si Si Ti Si Si Ti Si Si Ti Si Si Ti Si Si Ti Si Si Ti Si Si Ti Si Si Ti Si Si Ti Si Si Ti Si Si Ti Si Si Ti Si Si Ti Si Si Ti Si Si Ti Si Si Ti Si Si Ti Si Si Ti Si Si Ti Si Si", "substrate_atoms": 147, "positions_from_the_learned_potential_A": [[-5.34, -1.03, 7.06], [-5.35, -3.09, 7.86], [-3.56, -2.06, 8.59], [-5.34, -3.09, 10.0], [-3.57, -2.06, 10.74], [-5.34, -1.03, 11.47], [-3.56, -2.06, 12.93], [-5.34, -1.03, 13.66], [-5.34, -3.09, 14.39], [-5.34, -1.03, 15.84], [-5.34, -3.09, 16.57], [-3.56, -2.06, 17.3], [-5.34, -3.09, 18.75], [-3.56, -2.06, 19.48], [-5.34, -1.03, 20.21], [-3.49, -2.06, 21.67], [-5.33, -1.09, 22.31], [-5.39, -3.08, 22.9], [-5.25, -1.26, 24.89], [-5.46, -3.07, 25.85], [-3.14, -2.13, 26.38], [-7.12, 2.06, 7.06], [-7.13, -0.01, 7.86], [-5.34, 1.03, 8.59], [-7.12, -0.0, 10.0], [-5.35, 1.03, 10.74], [-7.12, 2.06, 11.47], [-5.34, 1.03, 12.93], [-7.12, 2.06, 13.66], [-7.12, 0.0, 14.39], [-7.12, 2.06, 15.84], [-7.12, 0.0, 16.57], [-5.34, 1.03, 17.3], [-7.12, 0.0, 18.75], [-5.34, 1.03, 19.48], [-7.12, 2.06, 20.21], [-5.32, 1.13, 21.67], [-7.07, 2.04, 22.38], [-6.89, -0.02, 23.21], [-7.29, 2.08, 24.58], [-6.95, 0.06, 25.25], [-5.15, 1.18, 25.66], [-3.56, 2.06, 7.06], [-3.57, -0.01, 7.86], [-1.78, 1.03, 8.59], [-3.56, -0.0, 10.0], [-1.79, 1.03, 10.74], [-3.56, 2.06, 11.47], [-1.78, 1.03, 12.93], [-3.56, 2.06, 13.66], [-3.56, 0.0, 14.39], [-3.56, 2.06, 15.84], [-3.56, 0.0, 16.57], [-1.78, 1.03, 17.3], [-3.56, 0.0, 18.75], [-1.78, 1.03, 19.48], [-3.56, 2.06, 20.21], [-1.85, 1.02, 21.7], [-3.55, 2.03, 22.43], [-3.7, -0.06, 23.18], [-2.76, 1.66, 24.67], [-3.49, -0.11, 25.34], [-1.66, 0.21, 26.57], [-5.34, 5.14, 7.06], [-5.35, 3.08, 7.86], [-3.56, 4.11, 8.59], [-5.34, 3.08, 10.0], [-3.57, 4.11, 10.74], [-5.34, 5.14, 11.47], [-3.56, 4.11, 12.93], [-5.34, 5.14, 13.66], [-5.34, 3.09, 14.39], [-5.34, 5.14, 15.84], [-5.34, 3.09, 16.57], [-3.56, 4.11, 17.3], [-5.34, 3.09, 18.75], [-3.56, 4.11, 19.48], [-5.34, 5.14, 20.21], [-3.56, 4.06, 21.67], [-5.4, 5.14, 22.36], [-5.23, 3.08, 23.38], [-5.69, 5.25, 24.81], [-5.6, 3.19, 25.48], [-3.64, 3.97, 25.67], [-7.12, -4.11, 7.06], [-1.78, 9.25, 7.86], [-7.12, 4.11, 8.59], [-1.78, 9.25, 10.0], [-7.13, 4.11, 10.74], [-7.12, -4.12, 11.47], [-7.12, 4.11, 12.93], [-7.12, -4.11, 13.66], [-0.0, 0.0, 14.39], [-7.12, -4.11, 15.84], [-0.0, 0.0, 16.57], [-7.12, 4.11, 17.3], [-0.0, 0.0, 18.75], [-7.12, 4.11, 19.48], [-7.12, -4.11, 20.21], [-7.07, 4.02, 21.7], [-7.1, -4.05, 22.32], [-0.06, 0.18, 23.14], [-7.09, -3.98, 24.88], [-0.12, -0.0, 25.17], [-7.44, 3.87, 26.35], [-1.78, 5.14, 7.06], [-1.78, 3.08, 7.86], [-7.12, -2.06, 8.59], [-1.78, 3.08, 10.0], [-7.13, -2.06, 10.74], [-1.78, 5.14, 11.47], [-7.12, -2.06, 12.93], [-1.78, 5.14, 13.66], [-1.78, 3.09, 14.39], [-1.78, 5.14, 15.84], [-1.78, 3.09, 16.57], [-7.12, -2.06, 17.3], [-1.78, 3.09, 18.75], [-7.12, -2.06, 19.48], [-1.78, 5.14, 20.21], [-7.18, -1.98, 21.63], [-1.84, 5.11, 22.33], [-1.7, 3.17, 23.14], [-1.7, 5.3, 24.54], [-1.72, 3.31, 25.25], [-7.27, -1.71, 26.32], [-1.78, -1.03, 7.06], [-3.57, 6.16, 7.86], [-1.78, 7.2, 8.59], [-3.56, 6.17, 10.0], [-1.79, 7.2, 10.74], [-1.78, -1.03, 11.47], [-1.78, 7.2, 12.93], [-1.78, -1.03, 13.66], [-3.56, 6.17, 14.39], [-1.78, -1.03, 15.84], [-3.56, 6.17, 16.57], [-1.78, 7.2, 17.3], [-3.56, 6.17, 18.75], [-1.78, 7.2, 19.48], [-1.78, -1.03, 20.21], [-1.77, 7.21, 21.84], [-1.82, -0.97, 22.34], [-3.68, 5.98, 23.19], [-1.77, -1.15, 24.45], [-3.6, 6.05, 25.22], [-1.85, 7.22, 26.27], [-2.77, 8.31, 39.02], [-3.7, -1.39, 38.97], [-2.72, 1.04, 38.96], [-4.55, 6.76, 36.87], [-4.57, -0.46, 36.86], [-1.85, 0.1, 36.86], [-3.21, -0.18, 34.73], [-2.32, 2.43, 34.73], [-4.11, -2.79, 34.73], [-1.43, 1.36, 32.63], [-2.3, -1.25, 32.58], [-4.08, 0.89, 32.63], [-2.76, 8.28, 30.32], [-3.65, -1.42, 30.49], [-2.79, 1.09, 30.52], [-3.68, 2.17, 28.38], [-4.56, -0.39, 28.43], [-1.96, 0.23, 28.25], [-1.88, 3.68, 39.02], [-4.59, 3.23, 38.97], [-3.61, 5.67, 38.96], [-3.66, 2.13, 36.87], [-5.46, 4.17, 36.86], [-2.74, 4.73, 36.86], [-4.1, 4.45, 34.73], [-3.21, 7.06, 34.73], [-5.0, 1.84, 34.73], [-2.32, 5.99, 32.62], [-3.21, 3.38, 32.63], [-4.98, 5.53, 32.64], [-1.87, 3.7, 30.52], [-4.5, 3.18, 30.54], [-3.69, 5.73, 30.52], [-2.87, -2.48, 28.29], [-5.29, 4.16, 28.47], [-2.83, 4.87, 28.46], [-6.33, 5.22, 39.02], [-7.27, -4.48, 38.97], [-6.28, -2.05, 38.96], [-8.11, 3.68, 36.87], [-1.01, 2.63, 36.86], [-5.42, -2.98, 36.86], [-6.77, -3.27, 34.73], [-5.88, -0.66, 34.73], [-0.55, 0.29, 34.73], [-4.98, -1.72, 32.62], [-5.91, -4.35, 32.63], [-7.66, -2.2, 32.64], [-6.32, 5.19, 30.54], [-7.21, -4.52, 30.51], [-6.36, -1.99, 30.55], [-7.23, -1.11, 28.32], [-1.06, 2.53, 28.45], [-5.43, -2.96, 28.55], [-5.44, 0.59, 39.02], [-8.16, 0.15, 38.97], [-7.17, 2.58, 38.96], [-7.22, -0.95, 36.87], [-1.9, 7.25, 36.86], [-6.31, 1.65, 36.86], [-7.67, 1.36, 34.73], [-6.77, 3.97, 34.73], [-1.44, 4.92, 34.73], [-5.9, 2.9, 32.62], [-6.8, 0.29, 32.61], [-8.58, 2.42, 32.58], [-5.44, 0.6, 30.54], [-8.09, 0.11, 30.48], [-7.24, 2.61, 30.48], [-7.96, 3.76, 28.31], [-1.72, 7.1, 28.03], [-6.41, 1.52, 28.42]], "relaxed_positions_A": [[-5.34, -1.03, 7.06], [-5.35, -3.09, 7.86], [-3.56, -2.06, 8.59], [-5.34, -3.09, 10.0], [-3.57, -2.06, 10.74], [-5.34, -1.03, 11.47], [-3.56, -2.06, 12.93], [-5.34, -1.03, 13.66], [-5.34, -3.09, 14.39], [-5.34, -1.03, 15.84], [-5.34, -3.09, 16.57], [-3.56, -2.06, 17.3], [-5.34, -3.09, 18.75], [-3.56, -2.06, 19.48], [-5.34, -1.03, 20.21], [-3.47, -2.07, 21.66], [-5.33, -1.09, 22.36], [-5.38, -3.09, 22.81], [-5.26, -1.28, 24.72], [-5.37, -3.06, 25.84], [-3.28, -2.15, 26.26], [-7.12, 2.06, 7.06], [-7.13, -0.01, 7.86], [-5.34, 1.03, 8.59], [-7.12, -0.0, 10.0], [-5.35, 1.03, 10.74], [-7.12, 2.06, 11.47], [-5.34, 1.03, 12.93], [-7.12, 2.06, 13.66], [-7.12, 0.0, 14.39], [-7.12, 2.06, 15.84], [-7.12, 0.0, 16.57], [-5.34, 1.03, 17.3], [-7.12, 0.0, 18.75], [-5.34, 1.03, 19.48], [-7.12, 2.06, 20.21], [-5.33, 1.12, 21.63], [-7.04, 2.04, 22.41], [-6.93, 0.0, 23.18], [-7.33, 2.09, 24.59], [-6.9, 0.07, 25.26], [-5.11, 1.19, 25.43], [-3.56, 2.06, 7.06], [-3.57, -0.01, 7.86], [-1.78, 1.03, 8.59], [-3.56, -0.0, 10.0], [-1.79, 1.03, 10.74], [-3.56, 2.06, 11.47], [-1.78, 1.03, 12.93], [-3.56, 2.06, 13.66], [-3.56, 0.0, 14.39], [-3.56, 2.06, 15.84], [-3.56, 0.0, 16.57], [-1.78, 1.03, 17.3], [-3.56, 0.0, 18.75], [-1.78, 1.03, 19.48], [-3.56, 2.06, 20.21], [-1.83, 1.03, 21.66], [-3.53, 2.04, 22.49], [-3.68, -0.04, 23.12], [-2.65, 1.6, 24.61], [-3.51, -0.13, 25.29], [-1.74, 0.15, 26.53], [-5.34, 5.14, 7.06], [-5.35, 3.08, 7.86], [-3.56, 4.11, 8.59], [-5.34, 3.08, 10.0], [-3.57, 4.11, 10.74], [-5.34, 5.14, 11.47], [-3.56, 4.11, 12.93], [-5.34, 5.14, 13.66], [-5.34, 3.09, 14.39], [-5.34, 5.14, 15.84], [-5.34, 3.09, 16.57], [-3.56, 4.11, 17.3], [-5.34, 3.09, 18.75], [-3.56, 4.11, 19.48], [-5.34, 5.14, 20.21], [-3.57, 4.07, 21.63], [-5.4, 5.1, 22.42], [-5.24, 3.04, 23.34], [-5.73, 5.19, 24.69], [-5.63, 3.2, 25.54], [-3.65, 3.93, 25.52], [-7.12, -4.11, 7.06], [-1.78, 9.25, 7.86], [-7.12, 4.11, 8.59], [-1.78, 9.25, 10.0], [-7.13, 4.11, 10.74], [-7.12, -4.12, 11.47], [-7.12, 4.11, 12.93], [-7.12, -4.11, 13.66], [0.0, 0.0, 14.39], [-7.12, -4.11, 15.84], [0.0, 0.0, 16.57], [-7.12, 4.11, 17.3], [0.0, 0.0, 18.75], [-7.12, 4.11, 19.48], [-7.12, -4.11, 20.21], [-7.08, 4.0, 21.68], [-7.12, -4.04, 22.4], [-0.07, 0.16, 23.11], [-7.06, -3.96, 24.73], [-0.16, 0.02, 25.15], [-7.53, 3.94, 26.33], [-1.78, 5.14, 7.06], [-1.78, 3.08, 7.86], [-7.12, -2.06, 8.59], [-1.78, 3.08, 10.0], [-7.13, -2.06, 10.74], [-1.78, 5.14, 11.47], [-7.12, -2.06, 12.93], [-1.78, 5.14, 13.66], [-1.78, 3.09, 14.39], [-1.78, 5.14, 15.84], [-1.78, 3.09, 16.57], [-7.12, -2.06, 17.3], [-1.78, 3.09, 18.75], [-7.12, -2.06, 19.48], [-1.78, 5.14, 20.21], [-7.19, -1.98, 21.62], [-1.84, 5.14, 22.36], [-1.74, 3.2, 23.12], [-1.66, 5.31, 24.57], [-1.7, 3.31, 25.28], [-7.18, -1.75, 26.26], [-1.78, -1.03, 7.06], [-3.57, 6.16, 7.86], [-1.78, 7.2, 8.59], [-3.56, 6.17, 10.0], [-1.79, 7.2, 10.74], [-1.78, -1.03, 11.47], [-1.78, 7.2, 12.93], [-1.78, -1.03, 13.66], [-3.56, 6.17, 14.39], [-1.78, -1.03, 15.84], [-3.56, 6.17, 16.57], [-1.78, 7.2, 17.3], [-3.56, 6.17, 18.75], [-1.78, 7.2, 19.48], [-1.78, -1.03, 20.21], [-1.78, 7.21, 21.79], [-1.81, -0.96, 22.34], [-3.66, 5.94, 23.2], [-1.77, -1.19, 24.41], [-3.59, 6.04, 25.24], [-1.91, 7.26, 26.27], [-2.78, 8.28, 38.99], [-3.72, -1.42, 38.94], [-2.73, 1.02, 38.94], [-4.56, 6.74, 36.84], [-4.58, -0.48, 36.84], [-1.87, 0.08, 36.83], [-3.23, -0.2, 34.71], [-2.33, 2.41, 34.71], [-4.12, -2.81, 34.71], [-1.44, 1.34, 32.59], [-2.32, -1.28, 32.54], [-4.1, 0.86, 32.59], [-2.77, 8.24, 30.25], [-3.68, -1.43, 30.41], [-2.8, 1.04, 30.48], [-3.66, 2.16, 28.38], [-4.64, -0.35, 28.29], [-1.92, 0.19, 28.22], [-1.89, 3.66, 38.99], [-4.61, 3.21, 38.94], [-3.62, 5.65, 38.94], [-3.67, 2.11, 36.84], [-5.47, 4.15, 36.84], [-2.76, 4.71, 36.83], [-4.12, 4.42, 34.71], [-3.22, 7.03, 34.71], [-5.01, 1.81, 34.71], [-2.33, 5.97, 32.57], [-3.24, 3.36, 32.59], [-4.99, 5.51, 32.6], [-1.88, 3.65, 30.46], [-4.56, 3.17, 30.48], [-3.69, 5.68, 30.44], [-2.9, -2.5, 28.22], [-5.25, 4.21, 28.29], [-2.83, 4.79, 28.33], [-6.34, 5.2, 38.99], [-7.28, -4.5, 38.94], [-6.29, -2.07, 38.94], [-8.12, 3.66, 36.84], [-1.02, 2.6, 36.84], [-5.43, -3.0, 36.83], [-6.79, -3.29, 34.71], [-5.89, -0.68, 34.71], [-0.56, 0.27, 34.71], [-5.0, -1.74, 32.59], [-5.92, -4.37, 32.6], [-7.68, -2.23, 32.6], [-6.33, 5.15, 30.49], [-7.21, -4.56, 30.46], [-6.38, -2.01, 30.5], [-7.21, -1.14, 28.21], [-1.06, 2.49, 28.35], [-5.42, -3.0, 28.53], [-5.45, 0.57, 38.99], [-8.17, 0.13, 38.94], [-7.18, 2.56, 38.94], [-7.23, -0.97, 36.84], [-1.91, 7.23, 36.84], [-6.32, 1.62, 36.83], [-7.68, 1.34, 34.71], [-6.78, 3.95, 34.71], [-1.45, 4.9, 34.71], [-5.91, 2.87, 32.59], [-6.82, 0.27, 32.58], [-8.58, 2.41, 32.54], [-5.46, 0.58, 30.47], [-8.1, 0.09, 30.41], [-7.24, 2.55, 30.42], [-7.97, 3.74, 28.27], [-1.8, 7.09, 28.01], [-6.42, 1.47, 28.25]], "largest_force_eV_per_A": 0.073}, "run_times": ["structure search with the learned potential PET-MAD and D3 (219 atoms): 674 s on 16 vCPUs (AMD EPYC).", "r²SCAN+rVV10 potentials and edges of a bulk crystal in our DFT code (3 atoms): 7 s on 16 vCPUs (Intel Xeon).", "HSE06 band edges of a bulk crystal in our DFT code (3 atoms): 8 s on 16 vCPUs (Intel Xeon).", "r²SCAN+rVV10 relaxation of a slab in our DFT code, 3 runs (72 to 219 atoms): 47 to 1,116 s each on 16 vCPUs (AMD EPYC).", "r²SCAN+rVV10 single point of a slab in our DFT code (219 atoms): 356 s on 60 vCPUs (Intel Xeon).", "r²SCAN+rVV10 single point of a slab in our DFT code, 2 runs (72 to 147 atoms): 32 to 133 s each on 16 vCPUs (AMD EPYC)."]}